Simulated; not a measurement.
{"reaction": "Si(CH3)3(N(CH3)2) + F → Si(CH3)3(N(CH2)(CH3)) + HF", "what": "Abstraction in the gas: F takes H from C.", "about": "One reaction of two uncharged molecules in the gas. The first is a precursor for atomic layer or chemical vapour deposition, a fragment of one or the product of its earlier exchanges, and the other a co-reactant, etchant, by-product or radical that it may meet. Such reactions run where doses overlap, and are only analogues of those on a surface. The reaction was listed by rule, so the same pair may react faster in another way, and its molecules may never have been made. Each is taken as a monomer, though some, such as BH3 and many of Al's, dimerise. Formulas show which atoms are joined, and no multiple bonds.", "method": {"program": "PySCF 2.15.1, in Gaussian basis sets with density fitting. Elements beyond Kr have scalar-relativistic core potentials, and lighter ones no relativity.", "search": "The learned potential OrbMol-v2 searched each molecule's shapes, conformers and spins. It sought the path from random guesses with the bonds half made, and by drawing the free molecules together, and followed each saddle down on both sides. Isomers of one complex are taken to interconvert freely.", "structures": "The lowest few forms of each molecule and the lowest path's saddles were relaxed in ωB97X-D3(BJ), in def2-TZVP with def2-SVP on C and H. So were that path's intermediates, and the reactants' complex and the deepest one where the potential binds them by over 34 kJ/mol, in one whole spin. That functional also gave the harmonic vibrations (by finite differences), the dipoles, the Mayer bond orders and the Hirshfeld charges, whose free atoms are spherical, spin-restricted Hartree–Fock ones.", "energies": "Single points on those structures in def2-TZVPD, with no counterpoise correction. ωB97M-V is the main method, and each molecule has the spin that is lowest in it. Open shells are unrestricted, and so is a singlet saddle, pair's complex or molecule with a partly filled d shell, where ωB97X-D3(BJ) finds that lower. Those states were tested for stability only in that functional, from which the others start. The d⁰ molecules of Cr, Ru and Os were tested too, unless a doubt says otherwise, but are taken as open shells only where all four functionals prefer that by 8 kJ/mol or more, since exact exchange favours it. Other singlet molecules are restricted and untested. r²SCAN has no exact exchange, and usually puts barriers too low. Spin–orbit coupling is left out, but for the levels of free O, OH and halogen atoms, which are from separate first-order PBE0 runs in our DFT code.", "CCSD(T)": "On restricted Hartree–Fock orbitals with a frozen core, in def2-TZVPP, plus MP2's change on going to def2-QZVPP. It isn't extrapolated to a complete basis. Transition metals' outer s and p shells, and the d shells of Ga to Br and In to I, are correlated in these valence bases with no counterpoise correction, which overbinds their saddles and complexes (by up to 26 kJ/mol, or 39%, in a few tests in MP2).", "thermal_terms": "Ideal gases at 1 bar, of rigid rotors with unscaled harmonic vibrations, each in one conformer. The entropy of modes under about 100 cm⁻¹ is damped by Grimme's formula. All the methods share these terms."}, "known_errors": ["Against measurements on small molecules, ωB97M-V missed three of our five marks. Its reaction enthalpies are off by 7 kJ/mol on average (8%) in 27 cases with no transition metal, which passed, and by 20 (24%) in 14 with one, which missed. Its 16 rates of abstraction are off threefold on average, which passed. Its 12 other rates are off twentyfold, and their changes between like cases by 106%, which missed. The worst are its only two of transition metals: Ti(NMe2)4 with NH3 is ten million times too slow, for no known reason, and Fe(CO)4 with H2, which changes spin, 20,000 times too fast. Its 20 activation energies are off by 7 kJ/mol (42%), which missed. In that order CCSD(T), which lacks that Ti case, is off by 6%, 16%, elevenfold, eightfold and 21%. Four more cases have no calculated rate. Nearly all the rates are of silanes and germanes, and none is of Mo, W, Ru, Rh or Ir, nor of an exchange between centres, a silylation, an addition to an oxo or a transfer of O.", "In 47 random cases with a rate, most of them small, a separate search from other random starts gave one over ten times higher in 1 (2%), by 300,000 times, and over ten times lower in 2.", "DFT refines only the potential's lowest saddle for a stage, unless that fails. "], "molecules": {"Si(CH3)3(N(CH3)2)": {"spin": "singlet", "reacting_bonds": ["C–H 1.10 Å, order 0.96"], "charges_e": ["C -0.07"], "dipole_D": 0.31, "symmetry_number": 1}, "F": {"spin": "doublet", "dipole_D": 0.0, "symmetry_number": 1}, "Si(CH3)3(N(CH2)(CH3))": {"spin": "doublet", "dipole_D": 1.08, "symmetry_number": 1}, "HF": {"spin": "singlet", "reacting_bonds": ["F–H 0.93 Å, order 0.97"], "charges_e": ["F -0.22"], "dipole_D": 1.9, "symmetry_number": 1}}, "reaction_enthalpy_at_298_K_kJ_mol": {"ωB97M-V": -183.4, "PW6B95-D3(BJ)": -186.9, "PBE0-D3(BJ)": -184.3, "r²SCAN-D4": -194.7, "CCSD(T)": -186.3, "range": "11.3 kJ/mol, 6% of their mean size", "signs": "agree"}, "of_which_zero_point_kJ_mol": -11.5, "reaction_entropy_at_298_K_J_mol_K": 25.4, "ωB97M-V_reaction_free_energy_at_1_bar_kJ_mol": {"100 °C": -193.0, "200 °C": -195.8, "300 °C": -198.8, "400 °C": -201.8}, "paths": [{"whole_spin": "doublet", "tries": 300, "path": "The lowest found, which DFT didn't confirm whole, so it has no rate. A lower one may exist.", "another_search": "Those tries were in two searches, of which the other found no path.", "stages": [{"no_saddle_in_DFT": "The potential has one between the reactants' complex and the products' complex. DFT converged no saddle from it.", "electronic_energy_of_the_potentials_saddle_over_the_free_reactants_kJ_mol": {"ωB97M-V": -3.0, "PW6B95-D3(BJ)": -19.9, "PBE0-D3(BJ)": -16.1, "r²SCAN-D4": -1.8, "range": "18.1 kJ/mol, 177% of their mean size", "signs": "too near zero to tell"}}], "lowest_complexes_found": [{"what": "the products' complex", "enthalpy_over_the_free_reactants_at_298_K_kJ_mol": {"ωB97M-V": -218.7, "PW6B95-D3(BJ)": -224.2, "PBE0-D3(BJ)": -224.7, "r²SCAN-D4": -237.3, "range": "18.6 kJ/mol, 8% of their mean size", "signs": "agree"}, "entropy_at_298_K_J_mol_K": -111.2, "parting": ["C–H 1.81 Å, order 0.22"], "forming": ["F–H 0.97 Å, order 0.84"], "charge_on_the_first_reactants_atoms_e": 0.27, "spin_on_them": 0.95}]}], "run_times": ["search over shapes, conformers and spins, with the learned potential OrbMol-v2, 3 runs (2 to 22 atoms): 12 to 74 s each on 4 vCPUs (AMD EPYC, Intel Xeon).", "ωB97X-D3(BJ) relaxations and vibrations, and single points in four functionals, in PySCF, 2 runs (21 to 22 atoms): 660 to 1,014 s each on 8 vCPUs (AMD EPYC).", "ωB97X-D3(BJ) relaxations and vibrations, and single points in four functionals, in PySCF, 2 runs (1 to 2 atoms): 7 to 10 s each on 4 vCPUs (AMD EPYC, Intel Xeon).", "search for a reaction's path, with the learned potential OrbMol-v2, 2 runs (23 atoms): 1,067 to 2,938 s each on 16 vCPUs (AMD EPYC).", "ωB97X-D3(BJ) relaxation of a complex, its vibrations, and single points in four functionals, in PySCF, 2 runs (23 atoms): 1,645 to 2,081 s each on 8 vCPUs (AMD EPYC).", "ωB97X-D3(BJ) saddle search and vibrations, and single points in four functionals, in PySCF (23 atoms): 7,896 s on 8 vCPUs (AMD EPYC).", "CCSD(T) in a triple-zeta basis, and MP2 in that and a quadruple-zeta one, in PySCF, 2 runs (21 to 22 atoms): 2,165 to 13,246 s each on 32 vCPUs (AMD EPYC).", "CCSD(T) in a triple-zeta basis, and MP2 in that and a quadruple-zeta one, in PySCF, 2 runs (1 to 2 atoms): 4 to 5 s each on 4 vCPUs (AMD EPYC, Intel Xeon)."]}